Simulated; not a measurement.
{"title": "Electromigration barriers: the divacancy in Al", "crystal": {"formula": "Al", "structure": "fcc", "space group": "Fm-3m (225)", "r²SCAN conventional cell's edges in Å, and its angles": [3.995, 3.995, 3.995, 90.0, 90.0, 90.0]}, "method": "Plane-wave PAW DFT in our DFT code, in a periodic cell of 108 sites, at the perfect crystal's lattice at 0 K, with no spin–orbit coupling or zero-point energy. The learned potential PET-MAD proposed the starting structures, and gives none of the values. Structures and vibrations are r²SCAN's, without spin, with 0.25 eV of Gaussian smearing and k-points about 0.19 Å⁻¹ apart. Energies are single points on an interpolated mesh that is three times as fine, extrapolated from 0.15 eV of smearing to none, each with a search for lower electronic and magnetic states at 0.37 Å⁻¹. PBEsol and RPBE take those structures, scaled to their own volumes of the crystal. The smooth cutoff's middle is 360 eV in r²SCAN and 360 eV in the others. Each energy is corrected to zero pressure, by r²SCAN's stress and bulk modulus. The vibrations of form 3, form 2 and form 4 were run separately, in 6 minutes on an H100, and aren't among its listed runs.", "lab_check": "This method missed its lab check. The main method differed from the measured values of 12 energies of vacancies' formation and migration by 12% on average; 5 elements' activation energies of self-diffusion by 3% on average; 5 elements' diffusion coefficients at high temperatures by a factor of 6.9 on average (all too low); 7 tracers' activation energies in compounds by 27% on average (5 too high); and 4 tracers' diffusion coefficients in compounds by a factor of 110 on average (all too low). Those are in Al, Co, Cu, Mo, MoSi2, Ni2Si, Ni3Al, NiAl, TiAl and W, and we found no firm value for Ru, Rh or Ir. Only the compounds' tracers were outside our limits. Compounds were taken as exactly stoichiometric, though a slight excess of one element can move their energies by more than these misses.", "our_tests": "In r²SCAN, in five or six crystals of high symmetry, cells of over twice the size moved 24 single defects' formation energies by 2% on average (0.13 eV at most), and 10 vacancies' barriers by 2% (0.08 eV). One of those cells' 9 searches for an interstitial missed its lowest form, by 0.2 eV. Denser k-points moved such energies by under 1% on average, and prefactors by up to threefold. A second search, on another potential, repeated 20 of 20 defects' barriers, and VASP's single points differed on 13 by under 1% on average (0.04 eV at most). A search can still miss a lower form or route. ", "about": "As this defect travels it carries 2 Al atoms the other way. A migration barrier is the highest saddle of the lowest route found on which the defect advances without end, over the lowest form that has the same atoms, which needn't lie on that route. How much it carries depends on its number too, so the activation energy adds its formation energy, with atoms taken from or given to the bulk. Rates are from classical harmonic transition-state theory, with the forms in equilibrium with each other, and are poor for barriers under about 0.15 eV. All methods use r²SCAN's vibrations of all the free atoms, in which any mode under 1.0 THz counts as that, but for a saddle's unstable one. Diffusion is that of a walk on the listed hops. A hop with no prefactor of its own takes that of r²SCAN's limiting one, and a form with no vibrations of its own takes the entropy of r²SCAN's lowest. The walk's count of parallel paths can be threefold off. The temperatures stand for a working chip, an accelerated test and the hottest step in making its wiring, at zero pressure. The current's force isn't calculated here. Lengths are in Å, volumes in Å³, charges in e and moments in μB. Bader charges are rough, and are left out where the program found their basins unstable.", "search": {"about": "The potential tried hops of near atoms into an empty site, and of two in a chain where one alone fell back. The defect had to stay within about 5 Å across, with at most three further misplaced atoms or empty sites. It sought no saddle over 7 eV. r²SCAN screened the likely hops by single points, and refined the lowest routes by climbing-image elastic bands.", "on the potential": {"forms": 4, "elastic bands": 18}, "in r²SCAN": {"single points": 11, "relaxations": 4, "elastic bands": 1}}, "formation energy of its lowest form, eV": {"r²SCAN": 1.45, "PBEsol": 1.52, "RPBE": 1.29, "spread": "0.24 eV, or 17% of their mean size"}, "binding energy of form 1 against its parts far apart (2 × Al vacancy), in eV, positive if bound": {"r²SCAN": 0.01, "PBEsol": 0.02, "RPBE": 0.02}, "supercell": [[0.0, 11.9846, 0.0], [0.0, 0.0, 11.9846], [11.9846, 0.0, 0.0]], "perfect crystal, in r²SCAN": {"Al": {}}, "forms, with energies over each method's lowest": [{"form": 1, "energy, eV": {"r²SCAN": 0.0, "PBEsol": 0.0, "RPBE": 0.0}, "in r²SCAN": {"parts": [{"part": "Al vacancy", "neighbours": {"Al": "12 at 2.79"}, "neighbours in the perfect cell": {"Al": "12 at 2.82"}}, {"part": "Al vacancy", "neighbours": {"Al": "12 at 2.79"}, "neighbours in the perfect cell": {"Al": "12 at 2.82"}}], "the parts' distances from each other": [3.99], "structure": {"elements, in order": "Al106", "positions": [[9.9601, 1.9716, 0.0001], [9.9602, 0.0005, 1.9715], [5.9927, 1.9554, 0.0001], [7.9804, 3.9854, -0.0001], [9.9875, 5.9924, 0.0001], [5.9921, 0.0002, 1.9541], [7.9915, 1.9777, 1.9779], [9.9879, 3.9925, 1.996], [7.98, 0.0, 3.9852], [9.9881, 1.9962, 3.9927], [9.9873, 0.0001, 5.9926], [-0.0001, 0.0002, 0.0003], [2.0244, 1.971, -0.0002], [4.0043, 3.9849, 0.0001], [5.9923, 5.9923, 0.0], [7.9805, 7.9995, 0.0], [9.9599, 10.0139, 0.0003], [2.0242, 0.0001, 1.9716], [3.993, 1.9777, 1.9777], [5.9924, 3.9961, 1.9991], [7.9886, 5.9923, 1.9954], [9.9881, 7.9922, 1.9962], [4.0048, 0.0, 3.9849], [5.9923, 1.999, 3.9961], [7.9937, 3.9889, 3.9889], [9.9874, 5.9924, 3.9919], [5.9923, 0.0, 5.9923], [7.9886, 1.9953, 5.9925], [9.9875, 3.9919, 5.9924], [7.9799, 0.0, 7.9997], [9.988, 1.9961, 7.9924], [9.9601, 0.0001, 10.0135], [0.0002, 3.975, 0.0001], [1.9972, 5.9922, 0.0], [4.0044, 7.9994, 0.0001], [5.9924, 10.0294, 0.0], [-0.0001, 1.9967, 1.9966], [1.9967, 3.9922, 1.996], [3.996, 5.9922, 1.9955], [5.9924, 7.9886, 1.9991], [7.9919, 10.0072, 1.9772], [-0.0001, 0.0001, 3.9753], [1.9965, 1.9959, 3.9925], [3.991, 3.9889, 3.9889], [5.9924, 5.9923, 3.9921], [7.9937, 7.9959, 3.9888], [9.9882, 9.9889, 3.9925], [1.9974, -0.0001, 5.9922], [3.996, 1.9954, 5.9924], [5.9924, 3.9921, 5.9924], [7.9887, 5.9924, 5.9922], [9.9875, 7.9929, 5.9923], [4.0045, -0.0001, 7.9995], [5.9922, 1.999, 7.9887], [7.9936, 3.9891, 7.9956], [9.9874, 5.9925, 7.9929], [5.9922, -0.0002, 10.0304], [7.9915, 1.9777, 10.0069], [9.9881, 3.9925, 9.9887], [-0.0001, 8.0098, 0.0002], [2.0246, 10.0133, -0.0001], [0.0, 5.9922, 1.9964], [1.9966, 7.9922, 1.996], [3.993, 10.0071, 1.9776], [0.0001, 3.9965, 3.9964], [1.9973, 5.9923, 3.9918], [3.991, 7.9957, 3.9889], [5.9924, 9.9856, 3.9957], [0.0, 1.9965, 5.9925], [1.9973, 3.9917, 5.9923], [3.9959, 5.9923, 5.9924], [5.9923, 7.9926, 5.9924], [7.9886, 9.9892, 5.9923], [-0.0001, 0.0001, 8.0097], [1.9965, 1.9957, 7.9923], [3.991, 3.9887, 7.9958], [5.9922, 5.9924, 7.9926], [7.9936, 7.9958, 7.9958], [9.9882, 9.9888, 7.9922], [2.0243, -0.0003, 10.0133], [3.9931, 1.9773, 10.0073], [5.9923, 3.9961, 9.9856], [7.9886, 5.9925, 9.9892], [9.988, 7.9925, 9.9888], [0.0, 9.9883, 1.9966], [0.0, 7.9883, 3.9965], [1.9966, 9.9886, 3.9923], [0.0001, 5.9924, 5.9924], [1.9973, 7.9929, 5.9924], [3.9961, 9.9893, 5.9922], [0.0, 3.9964, 7.9883], [1.9972, 5.9923, 7.9928], [3.9908, 7.9958, 7.9958], [5.9922, 9.9856, 7.9886], [-0.0001, 1.9964, 9.9883], [1.9966, 3.9923, 9.9884], [3.996, 5.9924, 9.9893], [5.9922, 7.9886, 9.9856], [7.9915, 10.0068, 10.0067], [0.0001, 9.9882, 5.9924], [-0.0001, 7.9883, 7.9884], [1.9965, 9.9886, 7.9921], [-0.0001, 5.9924, 9.9884], [1.9965, 7.9923, 9.9888], [3.993, 10.0069, 10.0069], [-0.0001, 9.9884, 9.9882]]}}}, {"form": 2, "energy, eV": {"r²SCAN": 0.01, "PBEsol": 0.02, "RPBE": 0.02}, "in r²SCAN": {"parts": ["Al vacancy", "Al vacancy"], "the parts' distances from each other": [5.65], "its vibrations' entropy over form 1's, with thermal expansion, in k": 0.1, "its share of these defects at 300 °C": 0.29}}, {"form": 3, "energy, eV": {"r²SCAN": 0.01, "PBEsol": 0.02, "RPBE": 0.02}, "in r²SCAN": {"parts": ["Al vacancy", "Al vacancy"], "the parts' distances from each other": [4.89], "its vibrations' entropy over form 1's, with thermal expansion, in k": -0.1, "its share of these defects at 300 °C": 0.45}}, {"form": 4, "energy, eV": {"r²SCAN": 0.07, "PBEsol": 0.07, "RPBE": 0.08}, "in r²SCAN": {"parts": ["Al vacancy", "Al vacancy"], "the parts' distances from each other": [2.82], "its vibrations' entropy over form 1's, with thermal expansion, in k": -0.1, "its share of these defects at 300 °C": 0.08}}], "hops, with energies likewise": [{"hop": 1, "from form": 4, "to form": 4, "moves": ["Al goes 2.76 Å along about ⟨101⟩, from Al's site to Al's site"], "saddle, eV": {"r²SCAN": 0.45, "PBEsol": 0.32, "RPBE": 0.34}, "r²SCAN Vineyard prefactor from form 1, THz": 18.0}], "directions": {"in any direction": {"the hops in one period of r²SCAN's route, each in some orientation and sense": [1, 1], "limiting hop": {"r²SCAN": 1, "PBEsol": 1, "RPBE": 1}, "migration barrier, eV": {"r²SCAN": 0.45, "PBEsol": 0.32, "RPBE": 0.34, "spread": "0.13 eV, or 34% of their mean size"}, "form 1 isn't on this route, whose barrier from its own lowest form is, in eV": {"r²SCAN": 0.38, "PBEsol": 0.25, "RPBE": 0.26}, "activation energy, with its formation, eV": {"r²SCAN": 1.9, "PBEsol": 1.85, "RPBE": 1.62, "spread": "0.28 eV, or 16% of their mean size"}, "r²SCAN migration volume": 0.0, "rates": {"r²SCAN unstable mode, i THz": 1.5, "r²SCAN Vineyard prefactor from form 1, in the fixed cell, THz": 18.0, "prefactor with thermal expansion, as used, THz": 18.0, "log10 of the passages over one such saddle each way, per second, over the number of defects in the lowest form": {"100 °C": {"r²SCAN": 7.2, "PBEsol": 8.9, "RPBE": 8.7, "spread": 1.7}, "300 °C": {"r²SCAN": 9.3, "PBEsol": 10.4, "RPBE": 10.3, "spread": 1.1}, "400 °C": {"r²SCAN": 9.9, "PBEsol": 10.8, "RPBE": 10.7, "spread": 0.9}}}, "log10 of the defect's own diffusion coefficient at 300 °C, in cm²/s": {"r²SCAN": -6.7, "PBEsol": -5.6, "RPBE": -5.7}, "limiting saddle, in r²SCAN": {"moving atoms": [{"element": "Al", "off the straight line": 0.69, "neighbours": {"Al": "1 at 2.60, 2 at 2.69, 1 at 2.80, 2 at 3.01"}}], "structure": {"elements, in order": "Al106", "positions": [[9.5065, 0.4738, 0.7626], [3.9924, -0.0036, 0.0058], [5.9963, 1.9828, 0.0137], [7.9983, 3.9846, 0.0137], [9.9846, 5.9885, 0.0058], [6.0075, 0.0073, 1.9829], [7.9091, 2.072, 2.0531], [9.9737, 3.9736, 1.983], [8.0068, 0.0086, 3.9755], [9.9724, 1.9742, 3.9756], [9.9829, -0.0019, 5.9977], [0.047, -0.031, -0.0221], [1.9874, 1.9898, 0.0073], [3.9952, 3.9836, 0.0069], [5.9974, 5.9857, 0.0069], [7.9911, 7.9934, 0.0073], [10.0118, 9.9338, -0.022], [1.9889, -0.0044, 2.0015], [3.9799, 1.9967, 2.0076], [5.9599, 4.0211, 2.0141], [7.9843, 6.0011, 2.0076], [9.9854, 7.992, 2.0015], [3.9982, -0.002, 3.9918], [5.9684, 2.0028, 4.022], [7.9782, 4.0126, 4.0221], [9.9829, 5.9827, 3.9918], [6.004, -0.0009, 5.9928], [7.9858, 1.9951, 6.0086], [9.9819, 3.977, 5.9928], [7.9954, -0.001, 8.0146], [9.9819, 1.9856, 8.0146], [9.9906, -0.0096, 10.0279], [-0.0282, 3.9624, 0.0068], [1.9895, 5.9716, 0.0062], [4.0094, 7.9913, 0.0062], [6.0185, 10.009, 0.0067], [-0.1167, 1.923, 1.9359], [1.9715, 3.973, 2.0018], [3.9832, 5.9977, 2.0024], [6.0079, 8.0094, 2.0018], [8.0579, 10.0972, 1.936], [-0.0266, -0.006, 3.9775], [1.9707, 1.9905, 3.9838], [3.9778, 3.9942, 4.0048], [5.9867, 6.0031, 4.0048], [7.9905, 8.0102, 3.9838], [9.9872, 10.0076, 3.9776], [1.9867, -0.0031, 5.9848], [3.9848, 1.9919, 6.0042], [5.9882, 3.9927, 6.0113], [7.9891, 5.9962, 6.0042], [9.984, 7.9943, 5.9848], [4.0103, -0.0031, 8.0002], [6.0084, 1.9908, 8.0184], [7.9901, 3.9726, 8.0184], [9.984, 5.9707, 8.0003], [6.0191, -0.0026, 10.0219], [8.0394, 1.9417, 10.1107], [9.9836, 3.9619, 10.0218], [0.0107, 7.9723, 0.0004], [2.0087, 9.9702, 0.0004], [-0.0096, 5.986, 2.003], [1.988, 7.993, 2.0005], [3.995, 9.9905, 2.003], [-0.0113, 3.978, 3.9901], [1.9917, 5.9899, 3.997], [3.9911, 7.9893, 3.997], [6.003, 9.9923, 3.9901], [-0.0125, 1.9905, 5.998], [1.9899, 3.9865, 5.9997], [3.9917, 5.9892, 5.9987], [5.9944, 7.9911, 5.9997], [7.9905, 9.9935, 5.998], [-0.0029, -0.0081, 7.9974], [1.9868, 1.9886, 8.0008], [3.9891, 3.9867, 7.9956], [5.9943, 5.9919, 7.9956], [7.9923, 7.9942, 8.0008], [9.9891, 9.9838, 7.9974], [2.0108, -0.0101, 9.9793], [3.9922, 1.993, 9.9983], [5.9942, 3.9868, 9.9965], [7.988, 5.9888, 9.9984], [9.9911, 7.9702, 9.9793], [-0.0175, 9.9985, 2.0013], [-0.0022, 7.9814, 3.997], [1.9996, 9.9833, 3.997], [-0.0078, 5.9813, 5.992], [2.0012, 7.9797, 5.9964], [3.9996, 9.9887, 5.992], [-0.0053, 3.9842, 7.9915], [1.9995, 5.9866, 7.9885], [3.9943, 7.9815, 7.9885], [5.9967, 9.9863, 7.9915], [-0.0137, 1.9921, 10.0091], [1.9991, 3.9852, 9.9933], [3.9968, 5.9842, 9.9959], [5.9957, 7.9818, 9.9933], [7.9889, 9.9946, 10.009], [-0.001, 9.9821, 5.9953], [-0.0008, 7.9775, 7.9865], [2.0035, 9.9817, 7.9865], [-0.0004, 5.9786, 9.9904], [2.0036, 7.9774, 9.9899], [4.0024, 9.9813, 9.9904], [0.0179, 9.9631, 9.9722]]}}}}, "for reference, copper's vacancy, calculated alike": {"migration barrier, eV": {"r²SCAN": 0.81, "PBEsol": 0.82, "RPBE": 0.69}, "activation energy, with its formation, eV": {"r²SCAN": 1.96, "PBEsol": 2.07, "RPBE": 1.68}}, "run_times": ["r²SCAN relaxation of the crystal, and its stresses in each functional, in our DFT code (1 atoms): 11 s on 16 vCPUs (AMD EPYC).", "r²SCAN relaxation in our DFT code (108 atoms): 10 s on one H200.", "r²SCAN single point, with a search for lower electronic states, in our DFT code (108 atoms): 62 s on 16 vCPUs (AMD EPYC).", "PBEsol single point, with a search for lower electronic states, in our DFT code, 6 runs (106 to 108 atoms): 9 to 16 s each on one H200.", "RPBE single point, with a search for lower electronic states, in our DFT code, 6 runs (106 to 108 atoms): 10 to 14 s each on one H200.", "r²SCAN vibrations in our DFT code, 4 runs (106 to 108 atoms): 8 to 212 s each on one H200.", "search for forms and paths on a learned potential (106 atoms): 190 s on 16 vCPUs (AMD EPYC).", "r²SCAN single points on proposed structures in our DFT code (106 atoms): 72 s on 16 vCPUs (AMD EPYC).", "r²SCAN single points on proposed structures in our DFT code (106 atoms): 13 s on one H200.", "r²SCAN relaxation in our DFT code, 4 runs (106 atoms): 14 to 22 s each on 16 vCPUs (AMD EPYC).", "r²SCAN climbing-image elastic band in our DFT code (106 atoms): 22 s on one H200.", "r²SCAN single point, with a search for lower electronic states, in our DFT code, 5 runs (106 atoms): 11 to 16 s each on one H200."]}